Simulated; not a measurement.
{"series": "Selective deposition: AlH₃(NMe₃) [trihydrido(trimethylamine)aluminium] on a layer of each inhibitor on bare Ru(0001)", "what_changes": "the inhibitor", "about": "These values are gathered from the members' own records, and the series may have further members that aren't given here. A pair of members is compared in the methods that have both. The methods disagree on it if two put it in opposite orders, each by more than any stated margin, and it's otherwise too close to tell if one is within that margin. Signs are counted likewise. A percentage is null where the mean size is within the margin. Agreement between methods doesn't show that they're right.", "quantities": [{"quantity": "the whole precursor's adsorption energy on the full layer, in eV", "methods_and_checks": ["Plane-wave PAW DFT on slabs in the DFT code. Learned potentials proposed the structures, r²SCAN+rVV10 converged them, and any other method is a single point on those. Energies have no zero-point terms. Each member has the fastest of its searched reactions, by transition-state theory at 250 °C and 10 Pa, so the sort can change along the series. A product can fall back until its by-product leaves, or until a further step uses it up, which is assumed to take a second. An H atom that splits off an arriving molecule on a metal is assumed not to return. The layer is one packing in a small periodic cell, on an ideal slab, and a missing molecule repeats in every cell. A real layer has a range of gaps, and boundaries and dirt, and can spread aside to make room. A co-reactant can also change it, as by hydrolysing a silane's remaining ligands. So these numbers don't say whether a real film grows. No barrier in a layer has been checked against a measurement. Forty cases on layers were searched again, from another seed and with twice the effort. In r²SCAN+rVV10, 76 bound states moved by 0.06 eV on average (5% of the binding), and three were lower by 0.2 to 0.9 eV. 126 reactions' tops moved by 0.15 eV (13% of their mean distance from the gas's level): 12 were lower by 0.2 to 1.3 eV, and 14 higher by 0.2 to 1.0. So the fastest rate at 250 °C moved over a hundredfold on 17 of 75 faces. Both searches share their potentials and their rules for sites, and can miss the same path. These are calculated steps on ideal slabs, and no forecast of whether or where a film grows, even where the methods agree. A rule that we built on such steps called 22 of 50 published cases of selective deposition rightly (44%), where always saying “no selectivity” gets 25."], "members": [{"member": "BuSH [butanethiol]", "r²SCAN+rVV10": -0.32, "rev-vdW-DF2": -0.29, "optB88-vdW": -0.43}, {"member": "SiMe₃(NMe₂) [(dimethylamino)trimethylsilane]", "note": "It binds more strongly beyond a barrier to its entry.", "r²SCAN+rVV10": -0.44, "rev-vdW-DF2": -0.39, "optB88-vdW": -0.54}, {"member": "aniline", "r²SCAN+rVV10": -3.78, "rev-vdW-DF2": -3.23, "optB88-vdW": -3.09}], "agreement": {"margin": 0.1, "all methods": {"on_each_member's_sign": {"agree": 3, "disagree": 0}, "on_each_pair's_order": {"agree": 2, "disagree": 0, "too_close_to_tell": 1}}, "rev-vdW-DF2 against r²SCAN+rVV10": {"on_each_member's_sign": {"agree": 3, "disagree": 0}, "on_each_pair's_order": {"agree": 2, "disagree": 0, "too_close_to_tell": 1}, "mean_difference": 0.21, "mean_absolute_difference_as_percent_of_the_mean_size": 13.9, "mean_absolute_difference_in_changes_between_members_as_percent_of_their_mean_size": 15.0}, "optB88-vdW against r²SCAN+rVV10": {"on_each_member's_sign": {"agree": 3, "disagree": 0}, "on_each_pair's_order": {"agree": 3, "disagree": 0}, "mean_difference": 0.16, "mean_absolute_difference_as_percent_of_the_mean_size": 19.8, "mean_absolute_difference_in_changes_between_members_as_percent_of_their_mean_size": 23.1}}}, {"quantity": "the energy of the fastest reaction's top on the full layer, from the reactants, in eV", "methods_and_checks": ["Plane-wave PAW DFT on slabs in the DFT code. Learned potentials proposed the structures, r²SCAN+rVV10 converged them, and any other method is a single point on those. Energies have no zero-point terms. Each member has the fastest of its searched reactions, by transition-state theory at 250 °C and 10 Pa, so the sort can change along the series. A product can fall back until its by-product leaves, or until a further step uses it up, which is assumed to take a second. An H atom that splits off an arriving molecule on a metal is assumed not to return. The layer is one packing in a small periodic cell, on an ideal slab, and a missing molecule repeats in every cell. A real layer has a range of gaps, and boundaries and dirt, and can spread aside to make room. A co-reactant can also change it, as by hydrolysing a silane's remaining ligands. So these numbers don't say whether a real film grows. No barrier in a layer has been checked against a measurement. Forty cases on layers were searched again, from another seed and with twice the effort. In r²SCAN+rVV10, 76 bound states moved by 0.06 eV on average (5% of the binding), and three were lower by 0.2 to 0.9 eV. 126 reactions' tops moved by 0.15 eV (13% of their mean distance from the gas's level): 12 were lower by 0.2 to 1.3 eV, and 14 higher by 0.2 to 1.0. So the fastest rate at 250 °C moved over a hundredfold on 17 of 75 faces. Both searches share their potentials and their rules for sites, and can miss the same path. These are calculated steps on ideal slabs, and no forecast of whether or where a film grows, even where the methods agree. A rule that we built on such steps called 22 of 50 published cases of selective deposition rightly (44%), where always saying “no selectivity” gets 25."], "members": [{"member": "BuSH [butanethiol]", "note": "AlH₃(NMe₃) → AlH₂(NMe₃)* + H*, where the product has changes beyond this equation (1 more H parted from the Al). Its top is a constrained structure, and no saddle. Somewhere on its path inhibitors have moved across the face, with no barrier calculated for that. Somewhere on its path other bonds changed too, or an inhibitor was pushed up.", "r²SCAN+rVV10": 1.88, "rev-vdW-DF2": 2.23, "optB88-vdW": 2.04}, {"member": "aniline", "note": "AlH₃(NMe₃) → AlH₂(NMe₃)* + H*.", "r²SCAN+rVV10": -3.59, "rev-vdW-DF2": -3.06, "optB88-vdW": -2.9}], "agreement": {"margin": 0.1, "all methods": {"on_each_member's_sign": {"agree": 2, "disagree": 0}, "on_each_pair's_order": {"agree": 1, "disagree": 0}}, "rev-vdW-DF2 against r²SCAN+rVV10": {"on_each_member's_sign": {"agree": 2, "disagree": 0}, "on_each_pair's_order": {"agree": 1, "disagree": 0}, "mean_difference": 0.44, "mean_absolute_difference_as_percent_of_the_mean_size": 16.1, "mean_absolute_difference_in_changes_between_members_as_percent_of_their_mean_size": 3.3}, "optB88-vdW against r²SCAN+rVV10": {"on_each_member's_sign": {"agree": 2, "disagree": 0}, "on_each_pair's_order": {"agree": 1, "disagree": 0}, "mean_difference": 0.425, "mean_absolute_difference_as_percent_of_the_mean_size": 15.5, "mean_absolute_difference_in_changes_between_members_as_percent_of_their_mean_size": 9.7}}}, {"quantity": "the whole precursor's adsorption energy on the layer with one molecule missing, in eV", "methods_and_checks": ["Plane-wave PAW DFT on slabs in the DFT code. Learned potentials proposed the structures, r²SCAN+rVV10 converged them, and any other method is a single point on those. Energies have no zero-point terms. Each member has the fastest of its searched reactions, by transition-state theory at 250 °C and 10 Pa, so the sort can change along the series. A product can fall back until its by-product leaves, or until a further step uses it up, which is assumed to take a second. An H atom that splits off an arriving molecule on a metal is assumed not to return. The layer is one packing in a small periodic cell, on an ideal slab, and a missing molecule repeats in every cell. A real layer has a range of gaps, and boundaries and dirt, and can spread aside to make room. A co-reactant can also change it, as by hydrolysing a silane's remaining ligands. So these numbers don't say whether a real film grows. No barrier in a layer has been checked against a measurement. Forty cases on layers were searched again, from another seed and with twice the effort. In r²SCAN+rVV10, 76 bound states moved by 0.06 eV on average (5% of the binding), and three were lower by 0.2 to 0.9 eV. 126 reactions' tops moved by 0.15 eV (13% of their mean distance from the gas's level): 12 were lower by 0.2 to 1.3 eV, and 14 higher by 0.2 to 1.0. So the fastest rate at 250 °C moved over a hundredfold on 17 of 75 faces. Both searches share their potentials and their rules for sites, and can miss the same path. These are calculated steps on ideal slabs, and no forecast of whether or where a film grows, even where the methods agree. A rule that we built on such steps called 22 of 50 published cases of selective deposition rightly (44%), where always saying “no selectivity” gets 25."], "members": [{"member": "BuSH [butanethiol]", "r²SCAN+rVV10": -0.47, "rev-vdW-DF2": -0.44, "optB88-vdW": -0.64}, {"member": "SiMe₃(NMe₂) [(dimethylamino)trimethylsilane]", "rev-vdW-DF2": -3.4, "optB88-vdW": -3.42}, {"member": "aniline", "r²SCAN+rVV10": -4.31, "rev-vdW-DF2": -3.73, "optB88-vdW": -3.56}]}, {"quantity": "the energy of the fastest reaction's top on the layer with one molecule missing, from the reactants, in eV", "methods_and_checks": ["Plane-wave PAW DFT on slabs in the DFT code. Learned potentials proposed the structures, r²SCAN+rVV10 converged them, and any other method is a single point on those. Energies have no zero-point terms. Each member has the fastest of its searched reactions, by transition-state theory at 250 °C and 10 Pa, so the sort can change along the series. A product can fall back until its by-product leaves, or until a further step uses it up, which is assumed to take a second. An H atom that splits off an arriving molecule on a metal is assumed not to return. The layer is one packing in a small periodic cell, on an ideal slab, and a missing molecule repeats in every cell. A real layer has a range of gaps, and boundaries and dirt, and can spread aside to make room. A co-reactant can also change it, as by hydrolysing a silane's remaining ligands. So these numbers don't say whether a real film grows. No barrier in a layer has been checked against a measurement. Forty cases on layers were searched again, from another seed and with twice the effort. In r²SCAN+rVV10, 76 bound states moved by 0.06 eV on average (5% of the binding), and three were lower by 0.2 to 0.9 eV. 126 reactions' tops moved by 0.15 eV (13% of their mean distance from the gas's level): 12 were lower by 0.2 to 1.3 eV, and 14 higher by 0.2 to 1.0. So the fastest rate at 250 °C moved over a hundredfold on 17 of 75 faces. Both searches share their potentials and their rules for sites, and can miss the same path. These are calculated steps on ideal slabs, and no forecast of whether or where a film grows, even where the methods agree. A rule that we built on such steps called 22 of 50 published cases of selective deposition rightly (44%), where always saying “no selectivity” gets 25."], "members": [{"member": "BuSH [butanethiol]", "note": "[C₄H₉S]* + AlH₃(NMe₃) → H* + [C₄H₉S]AlH₂(NMe₃)*, where the inhibitor's group is in square brackets, and the product has changes beyond this equation (with all the products on the surface, 1 more H parted from the Al). It's taken to have no barrier, which DFT didn't test. Somewhere on its path other bonds changed too, or an inhibitor was pushed up."}, {"member": "SiMe₃(NMe₂) [(dimethylamino)trimethylsilane]", "note": "AlH₃(NMe₃) → AlH₂(NMe₃)* + H*.", "r²SCAN+rVV10": -4.14, "rev-vdW-DF2": -3.59, "optB88-vdW": -3.44}, {"member": "aniline", "note": "AlH₃(NMe₃) → AlH₂(NMe₃)* + H*.", "r²SCAN+rVV10": -4.2, "rev-vdW-DF2": -3.62, "optB88-vdW": -3.44}], "agreement": {"margin": 0.1, "all methods": {"on_each_member's_sign": {"agree": 2, "disagree": 0}, "on_each_pair's_order": {"agree": 0, "disagree": 0, "too_close_to_tell": 1}}, "rev-vdW-DF2 against r²SCAN+rVV10": {"on_each_member's_sign": {"agree": 2, "disagree": 0}, "on_each_pair's_order": {"agree": 0, "disagree": 0, "too_close_to_tell": 1}, "mean_difference": 0.565, "mean_absolute_difference_as_percent_of_the_mean_size": 13.5, "mean_absolute_difference_in_changes_between_members_as_percent_of_their_mean_size": null}, "optB88-vdW against r²SCAN+rVV10": {"on_each_member's_sign": {"agree": 2, "disagree": 0}, "on_each_pair's_order": {"agree": 0, "disagree": 0, "too_close_to_tell": 1}, "mean_difference": 0.73, "mean_absolute_difference_as_percent_of_the_mean_size": 17.5, "mean_absolute_difference_in_changes_between_members_as_percent_of_their_mean_size": null}}}]}